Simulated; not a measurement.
{"series": "Diffusion of Os along interfaces of Mo (bcc)", "what_changes": "the liner or cap", "about": "These values are gathered from the members' own records, and the series may have further members that aren't given here. A pair of members is compared in the methods that have both. The methods disagree on it if two put it in opposite orders, each by more than any stated margin, and it's otherwise too close to tell if one is within that margin. Signs are counted likewise. A percentage is null where the mean size is within the margin. Agreement between methods doesn't show that they're right.", "quantities": [{"quantity": "activation energy in the easiest direction, in eV", "methods_and_checks": ["r²SCAN forms and saddles in the DFT code, from a learned potential's search, with the other methods as single points on those structures, scaled to their own lattices. They're at 0 K, with one defect in a small periodic cell. Each activation energy counts from the lowest state in its own cell, so an interface that binds the mover can have a higher one than the crystal and still carry more. H, B, C, N and O were made to travel only as interstitials. Guests weren't tried inside the liner or cap. This sort missed its lab check, of activation energies along wires' interfaces. Differences between liners or caps were off by 0.39 eV, or 128% of their measured size. Real liners and caps are often amorphous, and ours are crystals."], "members": [{"member": "coincidence interface of Mo(001) with TiN(001)", "note": "For Os as an interstitial, or on a site beside an interstitial Mo atom, at the interface: at its highest point in either direction the two sides have sheared by 0.5 Å, which one defect couldn't do to a wide interface, so that barrier may depend on the cell's width.", "r²SCAN": 3.85, "PBEsol": 3.7, "RPBE": 3.45}, {"member": "coincidence interface of Mo(110) with Ti-terminated TiN(111)", "r²SCAN": 4.06, "PBEsol": 3.94, "RPBE": 3.65}], "agreement": {"margin": 0.05, "all methods": {"on_each_member's_sign": {"agree": 2, "disagree": 0}, "on_each_pair's_order": {"agree": 1, "disagree": 0}}, "PBEsol against r²SCAN": {"on_each_member's_sign": {"agree": 2, "disagree": 0}, "on_each_pair's_order": {"agree": 1, "disagree": 0}, "mean_difference": -0.135, "mean_absolute_difference_as_percent_of_the_mean_size": 3.4, "mean_absolute_difference_in_changes_between_members_as_percent_of_their_mean_size": 14.3}, "RPBE against r²SCAN": {"on_each_member's_sign": {"agree": 2, "disagree": 0}, "on_each_pair's_order": {"agree": 1, "disagree": 0}, "mean_difference": -0.405, "mean_absolute_difference_as_percent_of_the_mean_size": 10.2, "mean_absolute_difference_in_changes_between_members_as_percent_of_their_mean_size": 4.8}}}, {"quantity": "segregation energy of the lowest state, in eV (negative where it's bound)", "methods_and_checks": ["r²SCAN forms and saddles in the DFT code, from a learned potential's search, with the other methods as single points on those structures, scaled to their own lattices. They're at 0 K, with one defect in a small periodic cell. Each activation energy counts from the lowest state in its own cell, so an interface that binds the mover can have a higher one than the crystal and still carry more. H, B, C, N and O were made to travel only as interstitials. Guests weren't tried inside the liner or cap. This sort missed its lab check, of activation energies along wires' interfaces. Differences between liners or caps were off by 0.39 eV, or 128% of their measured size. Real liners and caps are often amorphous, and ours are crystals."], "members": [{"member": "coincidence interface of Mo(001) with TiN(001)", "note": "For Os as an interstitial, or on a site beside an interstitial Mo atom, at the interface: at its highest point in either direction the two sides have sheared by 0.5 Å, which one defect couldn't do to a wide interface, so that barrier may depend on the cell's width.", "r²SCAN": -1.81, "PBEsol": -1.62, "RPBE": -1.63}, {"member": "coincidence interface of Mo(110) with Ti-terminated TiN(111)", "r²SCAN": -0.69, "PBEsol": -0.64, "RPBE": -0.63}], "agreement": {"margin": 0.05, "all methods": {"on_each_member's_sign": {"agree": 2, "disagree": 0}, "on_each_pair's_order": {"agree": 1, "disagree": 0}}, "PBEsol against r²SCAN": {"on_each_member's_sign": {"agree": 2, "disagree": 0}, "on_each_pair's_order": {"agree": 1, "disagree": 0}, "mean_difference": 0.12, "mean_absolute_difference_as_percent_of_the_mean_size": 9.6, "mean_absolute_difference_in_changes_between_members_as_percent_of_their_mean_size": 12.5}, "RPBE against r²SCAN": {"on_each_member's_sign": {"agree": 2, "disagree": 0}, "on_each_pair's_order": {"agree": 1, "disagree": 0}, "mean_difference": 0.12, "mean_absolute_difference_as_percent_of_the_mean_size": 9.6, "mean_absolute_difference_in_changes_between_members_as_percent_of_their_mean_size": 10.7}}}, {"quantity": "activation energy in the easiest direction less the perfect crystal's, in eV", "methods_and_checks": ["r²SCAN forms and saddles in the DFT code, from a learned potential's search, with the other methods as single points on those structures, scaled to their own lattices. They're at 0 K, with one defect in a small periodic cell. Each activation energy counts from the lowest state in its own cell, so an interface that binds the mover can have a higher one than the crystal and still carry more. H, B, C, N and O were made to travel only as interstitials. Guests weren't tried inside the liner or cap. This sort missed its lab check, of activation energies along wires' interfaces. Differences between liners or caps were off by 0.39 eV, or 128% of their measured size. Real liners and caps are often amorphous, and ours are crystals."], "members": [{"member": "coincidence interface of Mo(001) with TiN(001)", "note": "For Os as an interstitial, or on a site beside an interstitial Mo atom, at the interface: at its highest point in either direction the two sides have sheared by 0.5 Å, which one defect couldn't do to a wide interface, so that barrier may depend on the cell's width.", "r²SCAN": -0.29, "PBEsol": -0.21, "RPBE": -0.18}, {"member": "coincidence interface of Mo(110) with Ti-terminated TiN(111)", "r²SCAN": -0.07, "PBEsol": 0.03, "RPBE": 0.02}], "agreement": {"margin": 0.05, "all methods": {"on_each_member's_sign": {"agree": 1, "disagree": 0, "too_close_to_tell": 1}, "on_each_pair's_order": {"agree": 1, "disagree": 0}}, "PBEsol against r²SCAN": {"on_each_member's_sign": {"agree": 1, "disagree": 0, "too_close_to_tell": 1}, "on_each_pair's_order": {"agree": 1, "disagree": 0}, "mean_difference": 0.09, "mean_absolute_difference_as_percent_of_the_mean_size": 50.0, "mean_absolute_difference_in_changes_between_members_as_percent_of_their_mean_size": 9.1}, "RPBE against r²SCAN": {"on_each_member's_sign": {"agree": 1, "disagree": 0, "too_close_to_tell": 1}, "on_each_pair's_order": {"agree": 1, "disagree": 0}, "mean_difference": 0.1, "mean_absolute_difference_as_percent_of_the_mean_size": 55.6, "mean_absolute_difference_in_changes_between_members_as_percent_of_their_mean_size": 9.1}}}, {"quantity": "activation energy of that mover's dilute flux in the easiest direction less the perfect crystal's, in eV (with the segregation energy counted)", "methods_and_checks": ["r²SCAN forms and saddles in the DFT code, from a learned potential's search, with the other methods as single points on those structures, scaled to their own lattices. They're at 0 K, with one defect in a small periodic cell. Each activation energy counts from the lowest state in its own cell, so an interface that binds the mover can have a higher one than the crystal and still carry more. H, B, C, N and O were made to travel only as interstitials. Guests weren't tried inside the liner or cap. This sort missed its lab check, of activation energies along wires' interfaces. Differences between liners or caps were off by 0.39 eV, or 128% of their measured size. Real liners and caps are often amorphous, and ours are crystals."], "members": [{"member": "coincidence interface of Mo(001) with TiN(001)", "note": "For Os as an interstitial, or on a site beside an interstitial Mo atom, at the interface: at its highest point in either direction the two sides have sheared by 0.5 Å, which one defect couldn't do to a wide interface, so that barrier may depend on the cell's width.", "r²SCAN": -2.09, "PBEsol": -1.83, "RPBE": -1.81}, {"member": "coincidence interface of Mo(110) with Ti-terminated TiN(111)", "r²SCAN": -0.76, "PBEsol": -0.61, "RPBE": -0.61}], "agreement": {"margin": 0.05, "all methods": {"on_each_member's_sign": {"agree": 2, "disagree": 0}, "on_each_pair's_order": {"agree": 1, "disagree": 0}}, "PBEsol against r²SCAN": {"on_each_member's_sign": {"agree": 2, "disagree": 0}, "on_each_pair's_order": {"agree": 1, "disagree": 0}, "mean_difference": 0.205, "mean_absolute_difference_as_percent_of_the_mean_size": 14.4, "mean_absolute_difference_in_changes_between_members_as_percent_of_their_mean_size": 8.3}, "RPBE against r²SCAN": {"on_each_member's_sign": {"agree": 2, "disagree": 0}, "on_each_pair's_order": {"agree": 1, "disagree": 0}, "mean_difference": 0.215, "mean_absolute_difference_as_percent_of_the_mean_size": 15.1, "mean_absolute_difference_in_changes_between_members_as_percent_of_their_mean_size": 9.8}}}]}